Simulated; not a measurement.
{"formula": "Gd4OsCl4", "space_group": "C2/c", "property": "Bader charges", "method": {"name": "r²SCAN+rVV10, with Bader's analysis of the density", "program": "our DFT code", "known_error": "In our tests on over 100 crystals, our DFT code's and VASP's mean charges of an element differed by 0.01 e in the median, and by about 0.3 e at most, in perchlorates, where our DFT code's match a calculation with all the electrons."}, "notes": ["A Bader charge is not an oxidation state: in a salt it's usually smaller, and in an alloy it also counts how the atoms share the space.", "Our own script averages the atoms' charges, and gives any maximum of the density on a bond between two like atoms of a non-metal or metalloid to those atoms.", "The values leave out spin–orbit coupling.", "The remaining notes are on the crystal's structure and ground state.", "A non-collinear magnetic order, of which none was calculated, may be lower.", "r²SCAN+rVV10 can choose the wrong magnetic order, or give one to a crystal that really has none."], "caution": "The crystal's structure or ground state is in some doubt; see the notes after the results.", "values": {"mean_charges_e": {"Gd": 1.51, "Os": -2.78, "Cl": -0.82}, "mean_basin_volumes_Å3": {"Gd": 19.4, "Os": 33.4, "Cl": 29.9}}, "structure": {"cell": {"a": 12.259, "b": 12.07, "c": 6.515, "beta": 90.3}, "sites": [["Gd", "8f", 0.0771, 0.1838, 0.4879], ["Gd", "8f", 0.1813, 0.0776, 0.007], ["Os", "4e", 0, 0.9942, 0.25], ["Cl", "8f", 0.1189, 0.3018, 0.0919], ["Cl", "8f", 0.1992, 0.3846, 0.593]], "relaxed_in": "r²SCAN+rVV10", "starting_structure": "a guess, made by putting other elements into another crystal's structure, and relaxing or resizing it with learned potentials"}, "ground_state": {"method": "r²SCAN+rVV10", "program": "our DFT code", "energy_above_hull_meV_per_atom": 0, "magnetic_order": "antiferromagnetic", "kind_of_order_is_decided_in_this_method": false}, "notes_on_the_results": {"notes": ["The basins leave out 4% of the cell, where the density is under 0.001 electrons per bohr³.", "The remaining notes are on the crystal's structure and ground state.", "The magnetic order is undecided, since the lowest states are too close to rank with confidence.", "The gap depends on the order: in r²SCAN+rVV10 and on the same k-points, another state, with a net moment of 7.0 μB per formula unit, has a gap that is 0.17 eV narrower.", "At its size, the gap in r²SCAN+rVV10 is typically 20 to 40% too narrow, by our tests, and can be under half the real one."]}, "run_times": {"this_property": ["Our DFT code, r²SCAN+rVV10 single point with Bader charges (18 atoms, 96 k-points, spin-polarised): 4.7 min on 16 vCPUs (Intel Xeon)."]}}